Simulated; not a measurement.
{"property": "local vibrational modes of a defect", "host": "Hf₀.₅Zr₀.₅O₂ in hafnia's polar orthorhombic form, with Hf and Zr in alternate (001) planes", "formula": "HfZrO4", "defect": "C on a site of O paired with Sr on a site of Hf", "symbol": "C_O–Sr_Hf", "charge": "0", "space_group_of_the_host": "Pc", "series": ["Local modes of C on a site of O paired with another defect, in Hf₀.₅Zr₀.₅O₂ in hafnia's polar orthorhombic form, with Hf and Zr in alternate (001) planes", "Local modes of C_O–Sr_Hf in Hf₀.₅Zr₀.₅O₂ in hafnia's polar orthorhombic form, with Hf and Zr in alternate (001) planes, by charge", "Local modes of C_O–Sr_Hf(0) across hosts"], "method": "Every value is calculated by DFT, and not measured, in the plane-wave PAW program VASP 6.6.1, and is in the meta-GGA r²SCAN unless it's under another method's name. The cell has 96 sites, on the lattice of r²SCAN in our DFT code, with one mean-value k-point, a cutoff of 500 eV and the PAW files C_GW_new, Hf_sv_GW, O_GW_new, Sr_sv_GW and Zr_sv_GW. Each run began with a rough one in PBEsol. The form and spin that it starts from were the lowest at this charge in HSE06, in a search of many sites, shapes and spins in our DFT code, on an earlier build, in which this charge is stable for some Fermi levels. That leaves out states whose carrier spreads into the host's bands. Such a search misses a lower form in about 4% of cases. r²SCAN relaxed that start, and moved the light atom (C#1) by ±0.02 Å along three axes. The other force constants began as the perfect supercell's in r²SCAN, with guessed springs for new bonds. Those that a local mode needs were then calculated, by further moves along it, until at least 95% of it lay along calculated moves. That analysis is by our own code. To compare methods, the screened hybrid HSE06 and the GGAs PBEsol and RPBE were each set to relax the defect in that cell, and to move it there along the highest of those modes, up to three (only the highest of a degenerate set), allowing for a small change in their shape. All keep that one lattice. Each method's own would change its values. There is no dispersion term, spin–orbit coupling, temperature or zero-point expansion of the lattice.", "lab_check": "For modes of heavier atoms, r²SCAN passed a check against 45 measured lines in semiconductors, with none in an oxide. It found no mode for one. Its harmonic values of the rest were 2.0% off on average and 9% at worst, and its changes between defects in one host were 8% off, with the right sign in 269 of the 270 that were over 3%. HSE06 was about 2% off, and PBEsol and RPBE 3 to 4% too low. Over both H and heavier atoms, 45 isotope shifts were 4.6% off. Most of the measured lines were read in abstracts, reviews and tables, and no mode in a gap of the host's bands was among them.", "known_error": "In 95 defects in oxides, nitrides and other crystals with wide gaps, a cell of about twice this size changed local modes by 0.5% on average and 2.6% at most, but for one that relaxed otherwise. A 2×2×2 k-mesh changed those of about 120 defects by 0.2% on average and 3% at most. Harder PAW files at 950 eV changed 115 defects' modes by 0.5% on average and 7% at most. Moving every atom changed three defects' by at most 0.2%. A mode near a band's edge can count as local in one cell and not in another, and one can be missed if it's weakly localised, above all in a gap, or if it lies mostly on a displaced neighbour. Under 1,000 cm⁻¹ HSE06's values, which come from its forces, are now and then rough. ", "definitions": "A local mode here lies outside the perfect crystal's phonon bands (over 1% above their top, or in a gap and 2.5% clear of them), and has at least 30% of its kinetic energy on the light atoms and their neighbours. The defect's other atoms may have modes of their own, which are given apart, and only where they were calculated and lie over 2% above the bands. The point group is that of the atoms within about 3 Å of the defect, to 0.05 Å. Modes that it makes degenerate are given as one, at their mean, since the cell's shape and its k-points can split them, and can lower the point group too. Wavenumbers are harmonic unless they're called anharmonic, and are for each element's commonest isotope. Whether a mode shows in infrared absorption or Raman scattering isn't calculated. A light atom's force constants and own wavenumbers are with every other atom held, along its three principal axes, and aren't lines of a spectrum. Its quartiles are those of the wavenumbers among which its kinetic energy along that axis is shared once all atoms move. Inside the host's bands these are rough, since they rest mostly on the perfect crystal's force constants, and are no sharp lines. A small v is a vacancy.", "notes": ["In the search r²SCAN preferred a somewhat different structure, so in r²SCAN this one may be metastable."], "structure_in_r²SCAN": {"shape": "One C lies between the sites, with 2 O at 1.50 Å and 2 Zr at 2.12 to 2.25 Å. One Sr lies on a 7-fold site of Hf, with 7 O at 2.25 to 2.88 Å. A 3-fold site of O is empty, 1.23 Å from the C and 2.00 Å from the Sr. Those two atoms are 3.17 Å apart.", "point_group": "C1", "atoms_Å": {"C#1": "0.000 0.000 0.000", "O#2": "1.324 0.230 -0.670", "O#3": "0.372 -0.278 1.429", "Zr#4": "1.061 -1.825 -0.123", "Zr#5": "-1.747 1.411 -0.050", "Sr#6": "-1.411 -1.317 -2.511"}, "largest_force_left_eV/Å": 0.007}, "electrons_in_r²SCAN": {"net_spin_μB": 0, "least_gap_within_one_spin_at_the_k_point_eV": 2.67, "energies_of_other_net_spins_above_it_unrelaxed_eV": {"2 μB": 2.54}}, "top_of_the_host's_phonon_bands_in_r²SCAN": "784 cm⁻¹, from the force constants of a perfect cell of 144 sites. Those lack the long-range field of the longest longitudinal optical waves, which may lie higher, or in a gap. Without that field a gap among the optical bands can also close, and a mode in it then isn't listed.", "local_modes": [{"r²SCAN_wavenumber_cm⁻¹": 942, "degeneracy": 1, "lies": "20% above the host's phonon bands", "shares_of_its_kinetic_energy": {"C#1": 0.8, "O#3": 0.08, "O#2": 0.07}, "moves_for_a_longest_of_1": {"C#1": "0.86 -0.47 0.21", "O#2": "-0.25 -0.06 0.03", "O#3": "-0.17 -0.03 -0.22"}, "changes_of_bonds_with_those_moves": {"C#1–O#2": -0.84, "C#1–O#3": -0.75, "C#1–Zr#4": -0.87, "C#1–Zr#5": 1.0}, "isotopes_in_r²SCAN": [{"change": "¹³C in place of ¹²C at C#1", "wavenumber_cm⁻¹": 913, "shift_cm⁻¹": -29.1}], "by_method_cm⁻¹": {"r²SCAN": 942, "HSE06": 977, "PBEsol": 941, "RPBE": 926}, "methods'_range_as_%_of_their_mean": 5.3}], "light_atoms_in_r²SCAN": [{"atom": "C#1", "neighbours_Å": {"O#2": 1.502, "O#3": 1.503, "Zr#4": 2.115, "Zr#5": 2.246}, "principal_axes": [{"axis": "-0.81 0.56 -0.16", "force_constant_eV/Å²": 33.3, "own_wavenumber_cm⁻¹": 869, "quartiles_cm⁻¹": [940, 940, 940]}, {"axis": "-0.40 -0.74 -0.53", "force_constant_eV/Å²": 15.2, "own_wavenumber_cm⁻¹": 586, "quartiles_cm⁻¹": [380, 640, 720]}, {"axis": "0.42 0.37 -0.83", "force_constant_eV/Å²": 12.3, "own_wavenumber_cm⁻¹": 529, "quartiles_cm⁻¹": [310, 570, 640]}]}], "bonds_by_method_Å": {"mean from C#1 to O#2 and O#3": {"r²SCAN": 1.502, "HSE06": 1.483, "PBEsol": 1.488, "RPBE": 1.508}}, "host_crystal": {"primitive_cell_Å": ["0.0000 5.0511 0.0000", "-0.0077 0.0000 5.0781", "5.2654 0.0000 -0.0080"], "supercell_matrices": {"96 sites": [[0, 0, 2], [1, 2, 0], [-2, 0, 1]]}}, "run_times": ["r²SCAN relaxation, force constants and local modes, in VASP, in the small cell (96 atoms): 5,098 s on 16 vCPUs (AMD EPYC).", "HSE06 relaxation and displacements, in VASP, in the small cell (96 atoms): 6,756 s on 32 vCPUs (AMD EPYC).", "PBEsol relaxation and displacements, in VASP, in the small cell (96 atoms): 1,171 s on 16 vCPUs (AMD EPYC).", "RPBE relaxation and displacements, in VASP, in the small cell (96 atoms): 1,106 s on 16 vCPUs (Intel Xeon).", "r²SCAN single point at another spin, in VASP, in the small cell (96 atoms): 274 s on 16 vCPUs (AMD EPYC)."]}